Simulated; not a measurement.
{"formula": "SrAg2P4O12", "space_group": "P4/nbm", "property": "core-level binding energy in X-ray photoemission", "of": {"line": "Ag 3d5/2"}, "method": {"name": "HSE06 without the valence electrons' spin–orbit coupling, with a core electron taken out of one atom in a supercell of 76 atoms, and the valence electrons relaxed (ΔSCF)", "program": "dft", "known_error": "In our tests without moments, this calculation in HSE06 put 15 measured lines of elements past Ti too low by 0.4 to 2.8 eV, so only differences between one element's crystals should be set against measurements."}, "notes": ["The hole leaves the supercell charged. The DFT code adds 0.73 eV for its periodic images, with the electrons' permittivity of 2.8 that it gives in r²SCAN.", "Counted from the valence band's top, an energy tells as much of that top as of the atom's charge, and a spectrum that is counted from the Fermi level would lie higher.", "The energies are the calculation's own, with no measured line to set their scale. In the supercell, the DFT code's search for a lower state of the electrons was off. Satellites, vibrations and surfaces are left out.", "The remaining notes are on the crystal's structure and ground state.", "r²SCAN puts Cu's and Ag's filled d levels too high, so such a compound's gap is typically 0.8 to 1.5 eV too narrow, and can close."], "values": {"binding_energy_from_the_valence_band_top_eV": 364.23, "counted_from": "the valence band's top"}, "structure": {"origin_choice": 2, "cell": {"a": 9.918, "c": 5.122}, "sites": [["Ag", "4e", 0, 0, 0], ["Sr", "2a", 0.25, 0.25, 0], ["P", "8l", 0.5374, 0.25, 0.5], ["O", "8m", 0.1397, 0.8603, 0.3799], ["O", "16n", 0.0378, 0.1929, 0.2744]], "relaxed_in": "r²SCAN", "starting_structure": "a guess, made by putting other elements into another crystal's structure, and relaxing or resizing it with learned potentials"}, "ground_state": {"method": "r²SCAN", "program": "dft", "energy_above_hull_meV_per_atom": 0, "magnetic_order": "none"}, "notes_on_the_results": {"notes": ["The same calculation in plain r²SCAN gives 367.35 eV. Part of that difference is the core's own, and alike in all of the element's crystals."]}, "run_times": {"this_property": ["HSE06 single point (38 atoms, 8 k-points): 23 s on 16 vCPUs (AMD EPYC).", "r²SCAN DFPT permittivity and Born charges with their ground state (38 atoms, 24 k-points, further k-points of its own for the field's response): 27 s on 16 vCPUs (AMD EPYC).", "pydefect, image-charge correction: 1 s on 4 vCPUs (Intel Xeon).", "HSE06 ΔSCF core-level binding energy from a ground state and a spin-polarised core-hole run (76 atoms, 4 k-points): 32 min on 16 vCPUs (AMD EPYC).", "r²SCAN single point (38 atoms, 8 k-points): 10 s on 4 vCPUs (AMD EPYC).", "r²SCAN ΔSCF core-level binding energy from a ground state and a spin-polarised core-hole run (76 atoms, 4 k-points): 66 s on 16 vCPUs (AMD EPYC).", "Together these used 9.0 vCPU-hours."]}}